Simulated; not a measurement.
{"material": "I-42m Ag₂ZnSnS₄(001) on P-4m2 AlInP₂(001) [zincblende (100)]", "family": "junctions of semiconductors and insulators", "design": {"substrate": "AlInP2", "film": "Ag2ZnSnS4", "fit": 1}, "method": "One abrupt interface between two stoichiometric slabs in vacuum, at 0 K, with the film strained to the substrate. Indices are on the axes of each space group's standard setting. Each crystal was relaxed beforehand in r²SCAN+rVV10 in VASP. The learned potential PET-MAD ranked its faces and endings, and with D3 chose the arrangement, and but for magnetic metals and some other magnets set the film's thinning and inner displacements and each slab's far face, which DFT holds as they are. r²SCAN+rVV10 in our DFT code (PAW, 480 eV, dipole correction) relaxed up to 6 Å on each side of the interface, and the same atoms of each slab alone, for up to three pairs of endings. The values are those of the pair with the highest work of separation less the cost of its two cuts, which is the potential's less what the bare slabs gain in DFT. Band edges are those of the unstrained bulk crystals in HSE06, plus any spin–orbit shift from r²SCAN in VASP, lined up by the atoms' potentials in each slab's middle, and followed to the interface along any field there.", "check_against_measurements": {"summary": "The valence offsets were compared with published measurements on 103 pairs, whatever face was measured, and the conduction offsets on 40, many of them derived from measured gaps. They were 0.91 and 0.93 eV off (root mean square). Half of the valence offsets were within 0.38 eV, but 19 missed by over 1 eV, and the worst by 3.9 eV. Sorted afterwards, those with a face that is said to be made neutral by a partly filled plane, or with a warning of a field, did no better than predicting no change, and those with a gap of over 6 eV were about 1.2 eV off. The work and the dipole are unchecked. About a fifth of the library was added after this comparison: most of its magnets, ordered alloys and semimetals, every crystal of over 24 atoms, and those with Pr, Nd or a noble gas.", "properties": {"valence offset": {"bar": "missed, with a mean error in a change of 0.92 eV, against a bar of 0.35 and 1.76 for predicting no change", "least_change_taken_as_resolved": "0.95 eV"}, "conduction offset": {"bar": "missed, with a mean error in a change of 0.70 eV, against a bar of 0.35 and 1.42 for predicting no change", "least_change_taken_as_resolved": "0.95 eV"}}}, "warnings": ["Under this face, AlInP₂'s ordered cell has planes with unlike shares of In and Al, where a random alloy's are alike. So its bare levels and the values belong to this ordering and ending, and needn't be the alloy's.", "AlInP₂ is a small ordered cell, which stands for a crystal whose mixed atoms are usually disordered. Its gap and band edges may differ from a random one's by a few tenths of an eV.", "Nothing tests how far the two crystals would react in time, or whether this interface could be grown. Other faces, endings or oxygen contents can give very different values."], "caution": "Some of these results are doubtful; see the notes after them.", "substrate": {"formula": "AlInP2", "space_group": "P-4m2", "lattice_lengths_A": [4.0, 4.0, 5.688], "face": "(001)", "cells_in_the_ending": 2, "outer_planes_before_relaxing": "In, P₂ at 1.5 Å, Al₂ at 2.8 Å", "on_the_relaxed_bare_face": "each element's outermost atom lies at a depth of 0.0 Å for In, 0.3 Å for P and 1.7 Å for Al", "hse06_gap_eV": 2.19, "r2scan_rvv10_gap_without_spin_orbit_coupling_eV": 1.84, "spin_orbit_coupling_included": true, "bare_ionisation_energy_eV": 5.24, "bare_electron_affinity_eV": 3.06}, "film": {"formula": "Ag2ZnSnS4", "space_group": "I-42m", "lattice_lengths_A": [5.451, 5.451, 12.152], "face": "(001)", "cells_in_the_ending": 1, "outer_planes_before_relaxing": "Ag, S₂ at 1.6 Å (the cut goes through a plane of Ag₂, and leaves it partly filled, with Ag)", "on_the_relaxed_bare_face": "each element's outermost atom lies at a depth of 0.0 Å for Ag, 0.3 Å for S, 1.7 Å for Zn and 1.7 Å for Sn", "note": "The lattice lengths are the unstrained crystal's, and the bare levels the strained film's.", "hse06_gap_eV": 1.32, "r2scan_rvv10_gap_without_spin_orbit_coupling_eV": 0.64, "spin_orbit_coupling_included": true, "bare_ionisation_energy_eV": 5.75, "bare_electron_affinity_eV": 4.43}, "fit": "1 cell of Ag₂ZnSnS₄(001) on 2 of AlInP₂(001), with [100] along [110], in 32.0 Å² and 64 atoms; the film is strained by +3.8% and +3.8% in the plane and −5.1% along its normal", "values": {"valence_offset_eV": -0.91, "conduction_offset_eV": -1.77, "work_of_separation_J_per_m2": 1.39, "shortest_distance_across_A": 2.42, "interface_dipole_eV": -0.4, "alignment": "staggered (type II), with the lower conduction edge in Ag₂ZnSnS₄ and the higher valence edge in AlInP₂"}, "standard_errors": {"valence_offset_eV": 0.2, "conduction_offset_eV": 0.2, "interface_dipole_eV": 0.2}, "definitions": {"valence_offset_eV": "The film's valence edge less the substrate's.", "conduction_offset_eV": "The film's conduction edge less the substrate's.", "work_of_separation_J_per_m2": "The energy to part the interface into two relaxed slabs, with the film still strained.", "shortest_distance_across_A": "The shortest distance between an atom of the substrate and one of the film.", "interface_dipole_eV": "How far joining raises the film's levels against the substrate's, from where a common vacuum level puts them.", "standard_errors": "Rough allowances for tied endings, a field in a slab, charge in r²SCAN's bands or a semimetal's gap on the k-mesh. They aren't statistical, and leave out the method's own error."}, "search": ["the learned potential PET-MAD, with D3's dispersion, relaxed 32 placings, and has a work of separation of 1.42 J/m² for this one", "AlInP₂(001) is made neutral by a partly filled outer plane, and ends, before relaxing and in 2 cells of its face, in In, P₂ at 1.5 Å, Al₂ at 2.8 Å", "Ag₂ZnSnS₄ ends, before relaxing and in one cell of its face, in Ag, S₂ at 1.6 Å (the cut goes through a plane of Ag₂, and leaves it partly filled, with Ag)", "AlInP₂'s indices are on its ordered cell's axes, and its (001) is the (100) face of its parent zincblende"], "other_endings": [], "bonding": "shortest distance across 2.42 Å (Ag–P, the film's atom first); contacts within 1.17 times their covalent radii and 0.7 Å of both atoms' shortest: Ag–P 6.3 per nm² at 2.42 Å, S–In 6.3 per nm² at 2.66 Å", "structure": {"cell_A": [[4.0, 4.0, 0.0], [-4.0, 4.0, 0.0], [0.0, 0.0, 57.6]], "symbols": "In P P Al Al P P In In P P Al Al P P In In P P Al Al P P In In P P Al Al P P In Ag S S Zn Sn S S Ag Ag S S Zn Sn S S Ag Ag S S Zn Sn S S Ag Ag S S Zn Sn S S Ag", "substrate_atoms": 32, "positions_from_the_learned_potential_A": [[-0.0, 0.01, 7.04], [-0.0, 5.65, 7.35], [-0.0, 2.36, 7.35], [2.0, 2.0, 8.71], [2.0, 6.0, 8.7], [2.02, 4.0, 10.03], [-2.02, 4.0, 10.02], [0.0, 0.0, 11.57], [0.0, 4.0, 11.57], [-0.0, 6.0, 13.12], [0.0, 2.0, 13.12], [2.0, 2.0, 14.41], [2.0, 6.0, 14.41], [2.0, 4.0, 15.71], [-2.0, 4.0, 15.71], [0.0, 0.0, 17.26], [0.0, 4.0, 17.26], [-0.0, 6.0, 18.81], [0.0, 2.0, 18.81], [2.0, 2.0, 20.1], [2.0, 6.0, 20.1], [2.0, 4.0, 21.4], [-2.0, 4.0, 21.4], [-0.0, 8.0, 22.96], [-0.0, 4.0, 22.96], [0.0, 6.0, 24.5], [0.0, 2.0, 24.49], [2.0, 2.0, 25.8], [-2.0, 2.0, 25.8], [2.11, 4.0, 27.08], [-2.11, 4.0, 27.08], [0.0, 4.0, 28.32], [0.02, 3.97, 50.56], [2.32, 3.99, 50.21], [-2.28, 3.96, 50.21], [2.01, 5.97, 48.86], [-1.98, 5.97, 48.82], [0.06, 5.96, 47.48], [-0.03, 2.0, 47.48], [-0.0, 7.98, 45.92], [0.0, 3.98, 45.92], [-2.0, 4.02, 44.38], [2.01, 3.93, 44.37], [-2.0, 5.97, 43.04], [2.0, 5.97, 43.04], [0.04, 1.98, 41.7], [-0.04, 5.97, 41.71], [-0.0, 3.98, 40.15], [0.0, 7.98, 40.15], [2.0, 4.02, 38.61], [-1.99, 3.93, 38.6], [2.0, 5.97, 37.27], [-2.0, 5.97, 37.27], [0.04, 5.98, 35.93], [-0.04, 1.97, 35.94], [-0.0, 7.98, 34.38], [0.0, 3.98, 34.38], [-2.02, 4.04, 32.8], [2.02, 3.95, 32.8], [1.99, 1.99, 31.49], [1.99, 5.99, 31.48], [0.05, 2.06, 30.13], [-0.06, 5.93, 30.12], [-4.0, 4.0, 28.61]], "relaxed_positions_A": [[-0.0, 0.01, 7.04], [-0.0, 5.65, 7.35], [-0.0, 2.36, 7.35], [2.0, 2.0, 8.71], [2.0, 6.0, 8.7], [2.02, 4.0, 10.03], [-2.02, 4.0, 10.02], [0.0, 0.0, 11.57], [0.0, 4.0, 11.57], [0.0, 6.0, 13.12], [0.0, 2.0, 13.12], [2.0, 2.0, 14.41], [2.0, 6.0, 14.41], [2.0, 4.0, 15.71], [-2.0, 4.0, 15.71], [0.0, 0.0, 17.26], [0.0, 4.0, 17.26], [0.0, 6.0, 18.81], [0.0, 2.0, 18.81], [2.0, 2.0, 20.1], [2.0, 6.0, 20.1], [2.0, 4.0, 21.4], [-2.0, 4.0, 21.4], [0.0, 8.0, 22.94], [0.0, 4.0, 22.95], [0.0, 6.0, 24.49], [-0.0, 2.0, 24.49], [2.0, 2.0, 25.79], [-2.0, 2.0, 25.79], [2.11, 4.0, 27.09], [-2.11, 4.0, 27.09], [0.0, 4.0, 28.33], [0.02, 3.98, 50.55], [2.32, 4.0, 50.2], [-2.28, 3.97, 50.21], [2.01, 5.99, 48.86], [-1.98, 5.99, 48.82], [0.06, 5.97, 47.48], [-0.03, 2.01, 47.48], [-0.0, 7.99, 45.92], [0.0, 3.99, 45.92], [-2.0, 4.03, 44.37], [2.0, 3.95, 44.37], [-2.0, 5.99, 43.04], [2.0, 5.99, 43.04], [0.04, 2.0, 41.7], [-0.05, 5.99, 41.7], [-0.0, 4.0, 40.15], [0.0, 7.99, 40.15], [2.0, 4.03, 38.6], [-2.0, 3.95, 38.6], [1.99, 5.99, 37.27], [-2.0, 5.99, 37.27], [0.04, 6.0, 35.93], [-0.05, 1.99, 35.93], [-0.0, 7.99, 34.38], [0.0, 3.99, 34.38], [-2.02, 4.05, 32.82], [2.02, 3.94, 32.82], [2.0, 2.0, 31.49], [2.0, 6.0, 31.5], [0.05, 2.04, 30.14], [-0.05, 5.95, 30.13], [-4.0, 4.0, 28.59]], "largest_force_eV_per_A": 0.01}, "notes_on_the_results": {"known_limit": "Our DFT code often warns that a k-mesh, which is shifted off Γ, lacks the crystal's symmetry. For 107 bulk crystals with that warning, the HSE06 gaps were within 0.1 eV of VASP's. Its effect on the slabs is untested. ", "warnings": ["AlInP₂'s bare levels, and so the dipole, are those of its partly filled plane, and may be far from a real surface's. So may the line-up, where the crystals hardly bond.", "Ag₂ZnSnS₄'s bare levels, and so the dipole, are those of its partly filled plane, and may be far from a real surface's. So may the line-up, where the crystals hardly bond.", "In r²SCAN's narrower gaps the two crystals' bands overlap, so charge that passes between them may make the offsets too small."]}, "run_times": ["structure search with the learned potential PET-MAD and D3 (64 atoms): 134 s on 16 vCPUs (AMD EPYC).", "r²SCAN+rVV10 potentials and edges of a bulk crystal in our DFT code, 2 runs (4 to 8 atoms): 5 s each on 16 vCPUs (AMD EPYC).", "HSE06 band edges of a bulk crystal in our DFT code, 2 runs (4 to 8 atoms): 7 to 12 s each on 16 vCPUs (AMD EPYC).", "r²SCAN+rVV10 relaxation of a slab in our DFT code, 3 runs (32 to 64 atoms): 26 to 78 s each on 16 vCPUs (AMD EPYC).", "r²SCAN+rVV10 single point of a slab in our DFT code, 3 runs (32 to 64 atoms): 11 to 43 s each on 16 vCPUs (AMD EPYC)."]}